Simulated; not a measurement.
{"material": "Pnma SrIn₂O₄(100) on R-3m Al₄C₃(0001)", "family": "junctions of semiconductors and insulators", "design": {"substrate": "Al4C3", "film": "SrIn2O4", "fit": 1}, "method": "One abrupt interface between two stoichiometric slabs in vacuum, at 0 K, with the film strained to the substrate. Indices are on the axes of each space group's standard setting. Each crystal was relaxed beforehand in r²SCAN+rVV10 in VASP. The learned potential PET-MAD ranked its faces and endings, and with D3 chose the arrangement, and but for magnetic metals and some other magnets set the film's thinning and inner displacements and each slab's far face, which DFT holds as they are. r²SCAN+rVV10 in our DFT code (PAW, 480 eV, dipole correction) relaxed up to 6 Å on each side of the interface, and the same atoms of each slab alone, for up to three pairs of endings. The values are those of the pair with the highest work of separation less the cost of its two cuts, which is the potential's less what the bare slabs gain in DFT. Band edges are those of the unstrained bulk crystals in HSE06, plus any spin–orbit shift from r²SCAN in VASP, lined up by the atoms' potentials in each slab's middle, and followed to the interface along any field there.", "check_against_measurements": {"summary": "The valence offsets were compared with published measurements on 103 pairs, whatever face was measured, and the conduction offsets on 40, many of them derived from measured gaps. They were 0.91 and 0.93 eV off (root mean square). Half of the valence offsets were within 0.38 eV, but 19 missed by over 1 eV, and the worst by 3.9 eV. Sorted afterwards, those with a face that is said to be made neutral by a partly filled plane, or with a warning of a field, did no better than predicting no change, and those with a gap of over 6 eV were about 1.2 eV off. The work and the dipole are unchecked. About a fifth of the library was added after this comparison: most of its magnets, ordered alloys and semimetals, every crystal of over 24 atoms, and those with Pr, Nd or a noble gas.", "properties": {"valence offset": {"bar": "missed, with a mean error in a change of 0.92 eV, against a bar of 0.35 and 1.76 for predicting no change", "least_change_taken_as_resolved": "0.95 eV"}, "conduction offset": {"bar": "missed, with a mean error in a change of 0.70 eV, against a bar of 0.35 and 1.42 for predicting no change", "least_change_taken_as_resolved": "0.95 eV"}}}, "known_limit": "Our DFT code often warns that a k-mesh, which is shifted off Γ, lacks the crystal's symmetry. For 107 bulk crystals with that warning, the HSE06 gaps were within 0.1 eV of VASP's. Its effect on the slabs is untested.", "warnings": ["Only those faces of SrIn₂O₄ that have small cells were tried, so it may have one of lower energy.", "Nothing tests how far the two crystals would react in time, or whether this interface could be grown. Other faces, endings or oxygen contents can give very different values."], "substrate": {"formula": "Al4C3", "space_group": "R-3m", "lattice_lengths_A": [3.33, 3.33, 24.898], "face": "(0001)", "cells_in_the_ending": 1, "outer_planes_before_relaxing": "Al, C at 0.3 Å, Al at 2.2 Å", "on_the_relaxed_bare_face": "each element's outermost atom lies at a depth of 0.0 Å for Al and 0.2 Å for C", "hse06_gap_eV": 2.14, "r2scan_rvv10_gap_without_spin_orbit_coupling_eV": 1.67, "spin_orbit_coupling_included": false, "bare_ionisation_energy_eV": 4.65, "bare_electron_affinity_eV": 2.51}, "film": {"formula": "SrIn2O4", "space_group": "Pnma", "lattice_lengths_A": [9.829, 3.275, 11.516], "face": "(100)", "cells_in_the_ending": 1, "outer_planes_before_relaxing": "O, In₂O at 0.4 Å, O at 1.0 Å, O at 1.4 Å", "on_the_relaxed_bare_face": "each element's outermost atom lies at a depth of 0.0 Å for O, 0.4 Å for In and 3.5 Å for Sr", "note": "The lattice lengths are the unstrained crystal's, and the bare levels the strained film's.", "hse06_gap_eV": 3.49, "r2scan_rvv10_gap_without_spin_orbit_coupling_eV": 2.58, "spin_orbit_coupling_included": true, "bare_ionisation_energy_eV": 7.34, "bare_electron_affinity_eV": 3.85}, "fit": "1 cell of SrIn₂O₄(100) on 4 of Al₄C₃(0001), with [010] along [1-210], in 38.4 Å² and 140 atoms; the film is strained by +1.7% and +0.2% in the plane and −0.5% along its normal", "values": {"valence_offset_eV": -2.02, "conduction_offset_eV": -0.68, "work_of_separation_J_per_m2": 1.94, "shortest_distance_across_A": 1.83, "interface_dipole_eV": 0.66, "alignment": "staggered (type II), with the lower conduction edge in SrIn₂O₄ and the higher valence edge in Al₄C₃"}, "standard_errors": {}, "definitions": {"valence_offset_eV": "The film's valence edge less the substrate's.", "conduction_offset_eV": "The film's conduction edge less the substrate's.", "work_of_separation_J_per_m2": "The energy to part the interface into two relaxed slabs, with the film still strained.", "shortest_distance_across_A": "The shortest distance between an atom of the substrate and one of the film.", "interface_dipole_eV": "How far joining raises the film's levels against the substrate's, from where a common vacuum level puts them."}, "search": ["the learned potential PET-MAD, with D3's dispersion, relaxed 48 placings of 3 pairs of endings, and has a work of separation of 1.96 J/m² for this one", "Al₄C₃ ends, before relaxing and in one cell of its face, in Al, C at 0.3 Å, Al at 2.2 Å", "SrIn₂O₄ ends, before relaxing and in one cell of its face, in O, In₂O at 0.4 Å, O at 1.0 Å, O at 1.4 Å"], "other_endings": ["in the same DFT with SrIn₂O₄ ending in O, Sr₂ at 0.4 Å, O at 0.8 Å, O at 1.7 Å, which ranks 0.66 J/m² behind: valence offset −1.84 eV, conduction offset −0.50 eV, dipole −1.34 eV and work of separation 1.28 J/m², with a bare ionisation energy of 5.15 eV for SrIn₂O₄ and O–Al nearest across (its joined cell's furthest atom, of Al, moved 0.35 Å)", "in the same DFT with SrIn₂O₄ ending in Sr, O at 0.4 Å, O at 1.2 Å, In₂O at 1.6 Å (the cut goes through a plane of Sr₂, and leaves it partly filled, with Sr), which ranks 0.76 J/m² behind: valence offset −2.46 eV, conduction offset −1.12 eV, dipole −1.66 eV and work of separation 1.08 J/m², with a bare ionisation energy of 5.46 eV for SrIn₂O₄ and O–Al nearest across (its joined cell's furthest atom, of Al, moved 0.84 Å; less sure, for a field in a slab)"], "bonding": "shortest distance across 1.83 Å (O–Al, the film's atom first); contacts within 1.17 times their covalent radii and 0.7 Å of both atoms' shortest: O–Al 5.2 per nm² at 1.83–1.85 Å, In–C 5.2 per nm² at 2.34–2.45 Å, In–Al 5.2 per nm² at 2.91–2.97 Å", "structure": {"cell_A": [[3.33, 0.0, 0.0], [0.0, 11.537, 0.0], [0.0, 0.0, 57.6]], "symbols": "Al C Al C Al C Al Al C Al C Al C Al Al C Al C Al C Al Al C Al C Al C Al Al C Al C Al C Al Al C Al C Al C Al Al C Al C Al C Al Al C Al C Al C Al Al C Al C Al C Al Al C Al C Al C Al Al C Al C Al C Al Al C Al C Al C Al O Sr Sr O O In O In O O In O In O O Sr Sr O O In O In O O In O In O O Sr Sr O O In O In O O In O In O O Sr Sr O O In O In O O In O In O", "substrate_atoms": 84, "positions_from_the_learned_potential_A": [[3.33, 1.92, 7.23], [3.33, 11.53, 7.47], [0.0, 11.53, 9.41], [3.33, 1.92, 10.42], [1.67, 0.96, 11.4], [1.67, 0.96, 13.31], [3.33, 1.92, 13.64], [1.67, 0.96, 15.46], [0.0, 1.92, 15.8], [0.0, 1.92, 17.71], [1.67, 0.96, 18.7], [1.67, 2.88, 19.69], [1.67, 2.88, 21.61], [1.67, 0.96, 21.94], [3.33, 0.0, 23.76], [1.67, 0.96, 24.1], [1.64, 0.94, 26.03], [3.32, 11.5, 27.08], [3.25, 2.0, 27.94], [3.05, 1.98, 29.81], [1.35, 2.88, 30.37], [1.66, 4.8, 7.23], [1.66, 2.88, 7.47], [1.67, 2.88, 9.41], [1.67, 4.8, 10.42], [0.0, 3.84, 11.4], [3.33, 3.85, 13.31], [1.67, 4.81, 13.64], [3.33, 3.85, 15.46], [1.67, 4.81, 15.8], [1.67, 4.81, 17.71], [3.33, 3.85, 18.7], [3.33, 5.77, 19.69], [3.33, 5.77, 21.61], [3.33, 3.85, 21.94], [1.67, 2.88, 23.76], [0.0, 3.85, 24.1], [0.02, 3.88, 25.99], [1.63, 2.91, 26.95], [1.72, 4.76, 28.02], [1.74, 4.86, 29.96], [0.09, 5.89, 30.02], [3.33, 7.69, 7.23], [3.33, 5.76, 7.47], [0.0, 5.76, 9.41], [3.33, 7.69, 10.42], [1.67, 6.73, 11.4], [1.67, 6.73, 13.31], [3.33, 7.69, 13.64], [1.67, 6.73, 15.46], [0.0, 7.69, 15.8], [0.0, 7.69, 17.71], [1.67, 6.73, 18.7], [1.67, 8.65, 19.69], [1.67, 8.65, 21.61], [1.67, 6.73, 21.94], [3.33, 5.77, 23.76], [1.67, 6.73, 24.1], [1.68, 6.71, 26.02], [0.03, 5.76, 27.01], [0.03, 7.75, 27.94], [0.06, 7.77, 29.81], [1.73, 8.52, 30.44], [1.66, 10.57, 7.23], [1.66, 8.65, 7.47], [1.67, 8.65, 9.41], [1.67, 10.57, 10.42], [0.0, 9.61, 11.4], [3.33, 9.61, 13.31], [1.67, 10.58, 13.64], [3.33, 9.61, 15.46], [1.67, 10.58, 15.8], [1.67, 10.58, 17.71], [3.33, 9.61, 18.7], [3.33, 11.54, 19.69], [3.33, 11.54, 21.61], [3.33, 9.61, 21.94], [1.67, 8.65, 23.76], [0.0, 9.61, 24.1], [3.33, 9.64, 26.0], [1.68, 8.68, 26.96], [1.67, 10.49, 28.05], [1.65, 10.59, 30.09], [3.31, 0.12, 29.97], [0.4, 11.44, 50.37], [2.07, 1.44, 50.16], [0.41, 7.47, 49.88], [2.07, 5.63, 49.64], [2.07, 8.99, 48.93], [0.4, 10.55, 48.52], [0.4, 2.69, 48.6], [0.4, 4.82, 48.41], [2.07, 0.27, 47.8], [0.4, 6.82, 47.43], [2.07, 2.28, 47.04], [2.07, 4.4, 46.93], [2.07, 8.1, 46.9], [0.4, 9.56, 46.55], [0.41, 1.68, 45.68], [2.07, 11.09, 45.32], [0.4, 5.33, 45.21], [2.07, 7.43, 44.85], [2.07, 3.81, 44.01], [0.4, 2.34, 43.61], [0.4, 10.2, 43.61], [0.4, 8.06, 43.51], [2.07, 1.06, 43.04], [0.4, 6.07, 42.61], [2.07, 10.61, 42.14], [2.07, 8.47, 42.04], [2.07, 4.79, 42.04], [0.4, 3.32, 41.64], [0.4, 11.24, 40.8], [2.07, 1.8, 40.44], [0.4, 7.57, 40.32], [2.07, 5.47, 39.96], [2.07, 9.09, 39.12], [0.4, 10.55, 38.72], [0.4, 2.7, 38.72], [0.4, 4.84, 38.62], [2.07, 0.3, 38.15], [0.4, 6.83, 37.72], [2.07, 2.29, 37.25], [2.07, 4.43, 37.15], [2.07, 8.11, 37.15], [0.39, 9.57, 36.74], [0.41, 1.61, 35.95], [2.04, 11.07, 35.6], [0.45, 5.34, 35.47], [2.01, 7.47, 35.02], [2.17, 3.77, 34.32], [0.43, 2.29, 33.89], [0.26, 10.21, 33.72], [0.27, 8.02, 33.61], [2.07, 0.99, 33.45], [0.42, 6.0, 32.92], [1.89, 10.72, 32.42], [1.89, 8.52, 32.26], [2.14, 4.78, 32.41], [0.69, 3.29, 32.04]], "relaxed_positions_A": [[3.33, 1.92, 7.23], [3.33, 11.53, 7.47], [0.0, 11.53, 9.41], [3.33, 1.92, 10.42], [1.67, 0.96, 11.4], [1.67, 0.96, 13.31], [3.33, 1.92, 13.64], [1.67, 0.96, 15.46], [0.0, 1.92, 15.8], [0.0, 1.92, 17.71], [1.67, 0.96, 18.7], [1.67, 2.88, 19.69], [1.67, 2.88, 21.61], [1.67, 0.96, 21.94], [3.33, 0.0, 23.76], [1.67, 0.96, 24.1], [1.64, 0.94, 26.04], [3.33, 11.49, 27.07], [3.25, 2.0, 27.96], [3.04, 1.97, 29.82], [1.34, 2.87, 30.38], [1.66, 4.8, 7.23], [1.66, 2.88, 7.47], [1.67, 2.88, 9.41], [1.67, 4.8, 10.42], [0.0, 3.84, 11.4], [3.33, 3.85, 13.31], [1.67, 4.81, 13.64], [3.33, 3.85, 15.46], [1.67, 4.81, 15.8], [1.67, 4.81, 17.71], [3.33, 3.85, 18.7], [3.33, 5.77, 19.69], [3.33, 5.77, 21.61], [3.33, 3.85, 21.94], [1.67, 2.88, 23.76], [0.0, 3.85, 24.1], [0.02, 3.88, 25.99], [1.64, 2.91, 26.96], [1.72, 4.78, 28.03], [1.75, 4.86, 29.98], [0.1, 5.9, 30.06], [3.33, 7.69, 7.23], [3.33, 5.76, 7.47], [0.0, 5.76, 9.41], [3.33, 7.69, 10.42], [1.67, 6.73, 11.4], [1.67, 6.73, 13.31], [3.33, 7.69, 13.64], [1.67, 6.73, 15.46], [0.0, 7.69, 15.8], [0.0, 7.69, 17.71], [1.67, 6.73, 18.7], [1.67, 8.65, 19.69], [1.67, 8.65, 21.61], [1.67, 6.73, 21.94], [3.33, 5.77, 23.76], [1.67, 6.73, 24.1], [1.68, 6.71, 26.02], [0.03, 5.76, 27.01], [0.03, 7.74, 27.95], [0.07, 7.77, 29.82], [1.74, 8.53, 30.44], [1.66, 10.57, 7.23], [1.66, 8.65, 7.47], [1.67, 8.65, 9.41], [1.67, 10.57, 10.42], [0.0, 9.61, 11.4], [3.33, 9.61, 13.31], [1.67, 10.58, 13.64], [3.33, 9.61, 15.46], [1.67, 10.58, 15.8], [1.67, 10.58, 17.71], [3.33, 9.61, 18.7], [3.33, 11.54, 19.69], [3.33, 11.54, 21.61], [3.33, 9.61, 21.94], [1.67, 8.65, 23.76], [0.0, 9.61, 24.1], [3.34, 9.63, 26.0], [1.68, 8.68, 26.97], [1.67, 10.49, 28.06], [1.65, 10.59, 30.1], [3.31, 0.12, 29.99], [0.4, 11.43, 50.37], [2.06, 1.43, 50.16], [0.4, 7.47, 49.87], [2.06, 5.63, 49.64], [2.06, 8.98, 48.92], [0.4, 10.55, 48.51], [0.4, 2.69, 48.6], [0.4, 4.82, 48.41], [2.06, 0.27, 47.8], [0.4, 6.81, 47.43], [2.07, 2.28, 47.04], [2.06, 4.4, 46.93], [2.06, 8.1, 46.9], [0.4, 9.56, 46.55], [0.4, 1.68, 45.68], [2.06, 11.09, 45.32], [0.4, 5.32, 45.21], [2.06, 7.43, 44.85], [2.06, 3.8, 44.01], [0.4, 2.34, 43.61], [0.4, 10.2, 43.61], [0.4, 8.06, 43.51], [2.06, 1.06, 43.04], [0.4, 6.06, 42.61], [2.06, 10.61, 42.14], [2.06, 8.46, 42.04], [2.06, 4.79, 42.04], [0.4, 3.32, 41.64], [0.4, 11.23, 40.8], [2.06, 1.8, 40.44], [0.4, 7.57, 40.32], [2.06, 5.46, 39.96], [2.06, 9.09, 39.12], [0.4, 10.55, 38.72], [0.4, 2.7, 38.72], [0.4, 4.84, 38.62], [2.06, 0.29, 38.15], [0.4, 6.83, 37.72], [2.06, 2.29, 37.25], [2.06, 4.43, 37.15], [2.06, 8.11, 37.15], [0.39, 9.57, 36.75], [0.4, 1.6, 35.96], [2.04, 11.07, 35.59], [0.44, 5.35, 35.47], [2.01, 7.47, 35.03], [2.16, 3.77, 34.34], [0.42, 2.28, 33.9], [0.26, 10.21, 33.73], [0.27, 8.02, 33.6], [2.06, 0.98, 33.47], [0.41, 6.0, 32.92], [1.88, 10.72, 32.42], [1.9, 8.53, 32.27], [2.12, 4.77, 32.4], [0.65, 3.28, 32.05]], "largest_force_eV_per_A": 0.041}, "run_times": ["structure search with the learned potential PET-MAD and D3 (140 atoms): 312 s on 16 vCPUs (AMD EPYC).", "r²SCAN+rVV10 potentials and edges of a bulk crystal in our DFT code, 2 runs (7 to 28 atoms): 5 to 10 s each on 16 vCPUs (AMD EPYC).", "HSE06 band edges of a bulk crystal in our DFT code (7 atoms): 17 s on 16 vCPUs (AMD EPYC).", "HSE06 band edges of a bulk crystal in our DFT code (28 atoms): 8 s on 60 vCPUs (AMD EPYC).", "r²SCAN+rVV10 relaxation of a slab in our DFT code, 7 runs (56 to 140 atoms): 62 to 415 s each on 16 vCPUs (Intel Xeon).", "r²SCAN+rVV10 single point of a slab in our DFT code, 7 runs (56 to 140 atoms): 29 to 161 s each on 16 vCPUs (AMD EPYC, Intel Xeon)."]}